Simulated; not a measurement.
{"property": "segregation of a dopant, solute or vacancy to a planar fault", "host": "GaSb", "host_structure": "zinc-blende", "fault": "antiphase boundary on (1 1 0)", "guest": "Fe on a site of Ga, neutral", "series": ["Guests on sites of Ga at the antiphase boundary on (1 1 0) in zinc-blende GaSb"], "definition": "A segregation energy is that of the cell with the guest at a site, less that with it at the reference, 7.6 Å from the fault's middle. A negative one means that the fault binds the guest. The two elements change places across the boundary, so that as built like atoms bond, as many of each. The record is for this charge alone, which needn't be the stable one.", "method": "r²SCAN, with plane waves and PAW, in a fixed periodic cell of 128 sites, in which the faults lie 17 Å apart and the guest 10.6 Å from its images. The learned potential PET-MAD, which knows no charge, relaxed 16 starts, with the guest or its neighbours pushed off each site. r²SCAN relaxed every atom, from each ideal site, shaken and without symmetry. The plane waves faded out smoothly about a cutoff of 510 eV, with Gaussian smearing of 0.01 eV, and energies are taken to zero width. The k-mesh was 2×2×1, shifted off Γ. The DFT code's search for lower electronic states ran on each final structure, and included magnetic ones. HSE06 and PBEsol repeated the main sites as single points on r²SCAN's structures, at 390 and 390 eV. The structures were scaled by 0.997 for PBEsol, which brings the pure host to that functional's own volume. There is no spin–orbit coupling, and no vibration or temperature. Neighbours are listed out to 3.24 Å, or to 1.22 times the nearest one's distance if that is more.", "known_errors": "No segregation energy has been checked against a measurement. Wider or longer cells moved ten guests' energies by 0.003 eV (3%) on average, and at most by 0.019. A search with about three times the starts, and harder shakes, changed one of 32 cases drawn at random by over 0.01 eV: an interstitial H, by 0.08. None of those guests had a lone pair.", "doubts": ["Some of these results are doubtful; see the notes after them."], "lowest_site_near_the_fault": {"height_ang": -3.27, "segregation_energy_eV": {"r2SCAN": -0.03, "HSE06": -0.08, "PBEsol": -0.049}}, "sites": [{"height_ang": -0.99, "r2SCAN": {"without_the_guest": {"neighbours_ang": "1 Ga at 2.439, 3 Sb at 2.670", "bader_charge_e": 0.28}, "neighbours_ang": "1 Ga at 2.476, 1 Sb at 2.616, 2 Sb at 2.624", "move_off_the_site_ang": 0.1, "bader_charge_e": 0.48, "moment_muB": 3.6, "gap_on_a_mesh_that_misses_the_band_edges_eV": 0.33}}, {"height_ang": -3.27, "segregation_energy_eV": {"r2SCAN": -0.03, "HSE06": -0.08, "PBEsol": -0.049}, "r2SCAN": {"without_the_guest": {"neighbours_ang": "2 Sb at 2.652, 1 Sb at 2.658, 1 Sb at 2.670", "bader_charge_e": 0.38}, "neighbours_ang": "3 Sb at 2.619, 1 Sb at 2.638", "move_off_the_site_ang": 0.01, "bader_charge_e": 0.55, "moment_muB": 3.58, "gap_on_a_mesh_that_misses_the_band_edges_eV": 0.46}}, {"height_ang": -5.43, "segregation_energy_eV": {"r2SCAN": -0.008}, "r2SCAN": {"without_the_guest": {"neighbours_ang": "4 Sb at 2.655", "bader_charge_e": 0.38}, "neighbours_ang": "4 Sb at 2.621", "move_off_the_site_ang": 0.01, "bader_charge_e": 0.55, "moment_muB": 3.59, "gap_on_a_mesh_that_misses_the_band_edges_eV": 0.47}}, {"height_ang": -7.59, "role": "the reference", "stands_at_eV": 0.0, "r2SCAN": {"without_the_guest": {"neighbours_ang": "4 Sb at 2.656", "bader_charge_e": 0.38}, "neighbours_ang": "4 Sb at 2.621", "move_off_the_site_ang": 0.0, "bader_charge_e": 0.55, "moment_muB": 3.59, "gap_on_a_mesh_that_misses_the_band_edges_eV": 0.48}}], "relaxation_volume_at_the_reference_from_the_cell's_pressure_r2SCAN_ang3": -1.4, "clean_fault_r2SCAN": {"energy_mJ_per_m2": 197, "expansion_along_the_normal_ang": 0.016, "volume_for_each_site_ang3": 28.85}, "perfect_crystal_r2SCAN": {"space_group": "F-43m (216)", "unstrained_cell_to_which_the_indices_refer": {"a_ang": 6.132, "b_ang": 6.132, "c_ang": 6.132, "alpha": 90.0, "beta": 90.0, "gamma": 90.0}, "bulk_modulus_at_fixed_shape_and_sites_GPa": 54, "unstrained_gap_eV": 0.42}, "structures_r2SCAN": {"about": "The atoms are those nearest the guest, in Å from it, with z along the fault's normal.", "cell_ang": [[8.673, -6.132, 0.0], [8.673, 6.132, 0.0], [0.0, 0.0, 34.723]], "at_a_height_of_-0.99_ang": ["Fe 0.000 0.000 0.000", "Ga 0.000 -1.472 1.991", "Sb 0.000 -1.485 -2.154", "Sb 2.166 1.479 -0.088", "Sb -2.165 1.479 -0.088", "Sb 0.001 -0.087 4.294", "Ga 2.166 -3.018 -2.213", "Ga -2.166 -3.019 -2.213", "Ga 4.342 -0.066 0.078", "Ga -4.341 -0.066 0.078", "Sb -2.161 -3.045 2.228", "Sb 2.162 -3.045 2.229", "Ga -0.001 0.016 -4.353", "Sb 2.176 3.089 2.239", "Sb -2.175 3.091 2.239", "Ga 2.178 3.118 -2.201", "Ga -2.179 3.118 -2.200"], "at_the_reference": ["Fe 0.000 0.000 0.000", "Sb -2.139 1.513 -0.004", "Sb 2.139 1.513 -0.004", "Sb 0.001 -1.513 -2.140", "Sb -0.001 -1.517 2.141", "Ga -0.001 0.017 4.313", "Ga 2.173 3.064 2.156", "Ga -2.161 -3.065 2.168", "Ga -2.159 -3.063 -2.174", "Ga 2.160 -3.065 2.168", "Ga -2.175 3.064 2.156", "Ga 0.002 -0.011 -4.333", "Ga 2.161 -3.063 -2.174", "Ga -4.333 0.012 -0.001", "Ga 4.334 0.012 -0.002", "Ga -2.172 3.066 -2.163", "Ga 2.175 3.066 -2.163"]}, "notes_on_the_results": {"doubts": ["In HSE06 the DFT code warned of lower_energy_magnetic_state."]}, "run_times": ["r²SCAN relaxation of the perfect crystal, in the DFT code (2 atoms): 9 s on 8 vCPUs (AMD EPYC).", "a search of a boundary's structures on the learned potential PET-MAD (32 atoms): 48 s on 16 vCPUs (AMD EPYC).", "r²SCAN relaxation of a fault, with single points of it and of the perfect crystal, in the DFT code (32 atoms): 424 s on 16 vCPUs (Intel Xeon).", "a search of a guest's sites and forms on the learned potential PET-MAD (128 atoms): 56 s on 16 vCPUs (Intel Xeon).", "r²SCAN runs of the wide cell without a guest, in the DFT code, 2 runs (128 atoms): 25 to 250 s each on 16 vCPUs (AMD EPYC, Intel Xeon).", "r²SCAN relaxation and single point of a guest at one site, in the DFT code, 4 runs (128 atoms): 829 to 2,562 s each on 16 vCPUs (AMD EPYC, Intel Xeon).", "HSE06 single points on r²SCAN's structures, in the DFT code (128 atoms): 252 s on one H100.", "PBEsol search for the perfect crystal's volume, in the DFT code (2 atoms): 5 s on 8 vCPUs (AMD EPYC).", "PBEsol single points on r²SCAN's structures, in the DFT code, 3 runs (128 atoms): 346 to 464 s each on 16 vCPUs (AMD EPYC 9755, Intel Xeon 6975P-C)."]}